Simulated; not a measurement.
{"formula": "Ba4PuS6", "space_group": "R-3c", "property": "orbital make-up of the electronic states", "method": {"name": "r²SCAN+rVV10, with Löwdin's projections of the states", "program": "our DFT code", "known_error": "In our tests on 61 crystals, our DFT code and VASP agreed within 0.05 eV on a centre and 1 point on a share nine times in ten, but another choice of orbitals often changes a share by 10 to 60% of itself, and typically moves a centre by 0.1 eV, or by 0.3 for an early metal's d and 0.7 for a metal's p."}, "notes": ["Our DFT code projects the states on free atoms' orbitals, made orthogonal by Löwdin's method, and our own script averages over energy, so counts and shares are approximate.", "A shell's centre is the mean energy of the middle 80% of its filled states, over all its element's atoms, and its marks are the means around their 10% and 90% points. Its count includes its share of the bonds, so a formally empty shell has one too.", "Energies are from the valence-band top, and states are counted down to −12 eV, or −17 for Ba 5p, Pu 6d and S 3p. A shell may have gaps between its marks, so its centre is a mean and needn't be a level. Weight in a distant band can pull a mark far out, and the centre too.", "In reality the 5f states of Pu are much changed by spin–orbit coupling and by correlation, which are left out, so their figures are only a rough guide.", "The shares of the highest filled and the lowest empty state are means over any states that are degenerate with them. Those within 0.3 eV can differ, since a flatter band nearby can outweigh that state.", "The rest of the states lies in shells that aren't named, such as most elements' outer s, or in no orbital, as between the atoms. Most metals' empty p shells aren't projected on, so their neighbours' counts and shares take in part of that weight.", "The empty d shell of Ba is projected on for the shares, and not for the counts.", "The d shells of Ba and Pu are wide enough to take in part of the neighbours' states, so their weight in the filled states can be too high.", "These states are calculated without spin–orbit coupling, which would split Ba 5p.", "The remaining notes are on the crystal's structure and ground state.", "A partly filled 5f shell has several states in r²SCAN, and a calculation can end in one that is up to 0.1 eV per atom above the lowest, with another gap and another ranking of the magnetic orders.", "r²SCAN puts the filled 5f levels of plutonium too high and the empty ones too low, so the real gap may be much wider than r²SCAN's.", "r²SCAN+rVV10 can choose the wrong magnetic order, or give one to a crystal that really has none."], "caution": "The crystal's structure or ground state is in some doubt; see the notes after the results.", "values": {"filled_shells": {"Ba 5p": {"electrons_per_atom": 6.0, "centre_eV": -12.12, "lower_mark_eV": -12.7, "upper_mark_eV": -10.9}, "Pu 6d": {"electrons_per_atom": 2.6, "centre_eV": null, "lower_mark_eV": null, "upper_mark_eV": -1.5}, "Pu 5f": {"electrons_per_atom": 5.1, "centre_eV": -1.05, "lower_mark_eV": -1.9, "upper_mark_eV": -0.2}, "S 3p": {"electrons_per_atom": 5.1, "centre_eV": -1.54, "lower_mark_eV": -2.6, "upper_mark_eV": -0.5}}, "shares_within_0.3_eV_of_the_valence_band_top_percent": {"Pu 5f": 48, "S 3p": 44, "Ba 5d": 4, "the rest": 3}, "shares_within_0.3_eV_of_the_conduction_band_bottom_percent": {"Pu 5f": 81, "S 3p": 12, "Ba 5d": 4, "the rest": 2}, "shares_of_the_highest_filled_state_percent": {"Pu 5f": 50, "S 3p": 43, "Ba 5d": 5, "the rest": 2}, "shares_of_the_lowest_empty_state_percent": {"Pu 5f": 87, "S 3p": 8, "Ba 5d": 3, "the rest": 2}}, "structure": {"cell": {"a": 12.158, "c": 15.184}, "sites": [["Ba", "6a", 0, 0, 0.25], ["Ba", "18e", 0.3716, 0, 0.25], ["Pu", "6b", 0, 0, 0], ["S", "36f", 0.0267, 0.1914, 0.396]], "relaxed_in": "r²SCAN+rVV10", "starting_structure": "a guess, made by putting other elements into another crystal's structure, and relaxing or resizing it with learned potentials"}, "ground_state": {"method": "r²SCAN+rVV10", "program": "our DFT code", "energy_above_hull_meV_per_atom": 0, "magnetic_order": "antiferromagnetic"}, "notes_on_the_results": {"notes": ["Part of Pu 6d lies far down, among the s bands, which pull its lower mark down to −12.1 eV, and can pull its centre too, which comes out at −4.55 eV, so neither is given as a value.", "The highest energy at which Ba 5p holds most of the states is −11.96 eV, and the next band begins 0.20 eV above that.", "The remaining notes are on the crystal's structure and ground state.", "The ground state's moments on plutonium are the spins alone, without the orbital moments that spin–orbit coupling brings. The real moments on plutonium, and their order, may be quite different, or they may vanish.", "The spins lie 7.5 Å or more apart and hardly couple, so they would be paramagnetic at all but the lowest temperatures."]}, "run_times": {"this_property": ["Our DFT code, r²SCAN+rVV10 single point with density of states, 2 runs (22 atoms, 3×3×3 k-mesh, 7×7×7 k-mesh for the density of states, spin-polarised): 2.0 to 3.2 min each on 16 vCPUs (Intel Xeon).", "Of these, the runs added for the analysis of the shells (methods run: r²SCAN+rVV10) used 31 vCPU-minutes.", "Of these, the runs added for the analysis of the band edges (methods run: r²SCAN+rVV10) used 51 vCPU-minutes.", "A calculation may also rest on runs that weren't added for it."]}}